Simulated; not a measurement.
{"material": "perovskite BaTiO₃ with 1 Ca for Ba in 8 formula units, stress-free", "wanted": "its energy against competing phases", "series": ["perovskite BaTiO₃ with n times 1 Ca for Ba, with its cations in a quasi-random order, stress-free: the share changes", "perovskite BaTiO₃ with 1 M for Ba in 8 formula units, stress-free: M changes", "perovskite ATiO₃ with 1 Ca for A in 8 formula units, stress-free: A changes", "perovskite BaMO₃ with 1 Ca for Ba in 8 formula units, stress-free: M changes"], "method": "Plane-wave PAW DFT in VASP 6.6.1 (a patched build, r10), at 0 K and without spin, in a neutral periodic cell, Ba₇CaTi₈O₂₄. It has a cutoff of 600 eV, mostly the GW potentials, a correction for Pulay stress, and 8 k-points, moved a quarter of a step off Γ. The learned potential PET-MAD searched for distortions from 34 shaken starts, and PBEsol relaxed its lowest 2 minima and went on from the lowest. Each functional relaxed the atoms and the lattice itself, and went on downhill wherever a vibration at Γ was unstable, alone or with a strain, whose stiffness was taken from the learned potential. So only distortions with this cell's period were tried. Each other phase has its own search and relaxations, in a cell and on a k-mesh of its own. HSE06's energies are for the r²SCAN+rVV10 structures, as PBEsol's on a fine k-mesh plus the hybrid's change from it on a coarse one.", "definitions": "A formula unit is that of the undoped host, BaTiO₃, with its share of any added or missing atoms. Energies have no zero-point or thermal part, and no surfaces. A cell's framework is the bonds of the cations on Ti's sites, up to 1.3 times each one's mean length. The cell counts as its phase while it keeps most of the ideal framework's bonds, gains few others, and keeps roughly its shape, so it may be tilted, distorted, or rebuilt around a dopant. Coordinations are Hoppe's effective ones. Other compounds of these elements, which weren't tried, may lie lower.", "known_errors": ["These energies have no check against measurements for such oxides.", "In four cases, finer k-meshes moved these energies by up to 1.5 meV per formula unit (6% of that difference), and HSE06's by up to 4 meV (1% of that one).", "A doped cell is one arrangement, and not an average over them. So the arrangement, and the cell's shape, can decide the sign of a change, and of a trend with the share.", "The learned potential slightly favours polar forms. Of the first 135 cells that were searched again from another seed, two ended lower, by 1 and 4 meV per formula unit. "], "a_formula_unit_could_split_into": {"perovskite BaTiO₃": 0.875, "perovskite CaTiO₃": 0.125}, "its energy over the compounds into which it could split, in meV per formula unit": {"r²SCAN+rVV10": 65.0, "PBEsol": 57.4, "LDA": 66.5, "HSE06": 58.0, "methods_agree_on_the_sign": "yes"}, "each_phase_in_r²SCAN+rVV10": {"perovskite": {"space_group": "R3m", "a_b_c_A": [3.986, 3.986, 3.986], "volume_per_formula_unit_A3": 63.35, "mean_bond_A_and_coordination": {"Ba": [2.822, 11.9], "Ca": [2.69, 10.0], "Ti": [1.951, 5.3]}, "framework's_bonds": {"ideal": 48, "lost": 0, "new": 0}, "largest_shift_from_an_ideal_site_A": 0.32, "HSE06_gap_eV": 3.83}, "perovskite BaTiO₃": {"space_group": "R3m", "a_b_c_A": [4.005, 4.005, 4.007], "volume_per_formula_unit_A3": 64.27, "mean_bond_A_and_coordination": {"Ba": [2.829, 11.9], "Ti": [1.952, 5.1]}, "framework's_bonds": {"ideal": 24, "lost": 0, "new": 0}, "largest_shift_from_an_ideal_site_A": 0.19, "HSE06_gap_eV": 3.87}, "perovskite CaTiO₃": {"space_group": "Pnma", "a_b_c_A": [3.813, 3.813, 3.802], "volume_per_formula_unit_A3": 55.25, "mean_bond_A_and_coordination": {"Ca": [2.462, 7.7], "Ti": [1.953, 6.0]}, "framework's_bonds": {"ideal": 24, "lost": 0, "new": 0}, "largest_shift_from_an_ideal_site_A": 0.44, "HSE06_gap_eV": 3.97}}, "run_times": ["a search with the learned potential PET-MAD, 3 runs (20 to 40 atoms): 81 to 458 s each on 16 vCPUs (AMD EPYC).", "PBEsol relaxation in VASP, 6 runs (40 atoms): 468 to 1,284 s each on 32 vCPUs (AMD EPYC).", "PBEsol forces on displaced atoms in VASP, 11 runs (40 atoms): 1,635 to 2,368 s each on 32 vCPUs (AMD EPYC).", "r²SCAN+rVV10 relaxation in VASP, 2 runs (40 atoms): 1,431 to 2,263 s each on 32 vCPUs (AMD EPYC).", "PBEsol permittivity and Born charges by perturbation theory in VASP, 2 runs (40 atoms): 2,952 to 3,349 s each on 32 vCPUs (AMD EPYC, Intel Xeon).", "r²SCAN+rVV10 forces on displaced atoms in VASP, 3 runs (40 atoms): 875 to 1,146 s each on 32 vCPUs (AMD EPYC, Intel Xeon).", "r²SCAN+rVV10 relaxation under constant forces in VASP, 8 runs (40 atoms): 996 to 3,020 s each on 32 vCPUs (AMD EPYC, Intel Xeon).", "r²SCAN+rVV10 levels on a fine mesh in VASP (40 atoms): 1,051 s on 32 vCPUs (AMD EPYC).", "PBEsol relaxation under constant forces in VASP, 3 runs (40 atoms): 524 to 1,231 s each on 32 vCPUs (AMD EPYC).", "PBEsol levels on a fine mesh in VASP, 2 runs (40 atoms): 567 to 607 s each on 32 vCPUs (AMD EPYC).", "LDA relaxation in VASP, 2 runs (40 atoms): 200 to 1,210 s each on 32 vCPUs (AMD EPYC).", "LDA forces on displaced atoms in VASP, 2 runs (40 atoms): 741 to 965 s each on 32 vCPUs (AMD EPYC, Intel Xeon).", "LDA permittivity and Born charges by perturbation theory in VASP (40 atoms): 1,708 s on 32 vCPUs (AMD EPYC).", "LDA relaxation under constant forces in VASP, 2 runs (40 atoms): 677 to 1,009 s each on 32 vCPUs (AMD EPYC, Intel Xeon).", "LDA levels on a fine mesh in VASP (40 atoms): 781 s on 32 vCPUs (AMD EPYC).", "HSE06 single point in VASP, 3 runs (20 to 40 atoms): 410 to 1,390 s each on 32 vCPUs (AMD EPYC, Intel Xeon).", "dielectric-dependent hybrid single point in VASP (40 atoms): 823 s on 32 vCPUs (Intel Xeon).", "PBEsol relaxation in VASP, 6 runs (20 atoms): 103 to 265 s each on 16 vCPUs (AMD EPYC, Intel Xeon).", "PBEsol forces on displaced atoms in VASP, 4 runs (20 atoms): 582 to 845 s each on 16 vCPUs (AMD EPYC).", "r²SCAN+rVV10 relaxation in VASP, 2 runs (20 atoms): 628 to 630 s each on 16 vCPUs (AMD EPYC).", "PBEsol permittivity and Born charges by perturbation theory in VASP, 2 runs (20 atoms): 872 to 1,120 s each on 16 vCPUs (AMD EPYC, Intel Xeon).", "r²SCAN+rVV10 forces on displaced atoms in VASP, 5 runs (20 atoms): 498 to 1,066 s each on 16 vCPUs (AMD EPYC, Intel Xeon).", "LDA relaxation in VASP, 2 runs (20 atoms): 141 to 174 s each on 16 vCPUs (AMD EPYC, Intel Xeon).", "LDA forces on displaced atoms in VASP, 3 runs (20 atoms): 151 to 623 s each on 16 vCPUs (AMD EPYC).", "PBEsol levels on a fine mesh in VASP, 2 runs (20 atoms): 107 to 291 s each on 16 vCPUs (AMD EPYC, Intel Xeon)."]}